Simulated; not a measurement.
{"formula": "Ir2Cd3H12", "space_group": "P1", "property": "elastic stiffness", "method": {"name": "r²SCAN, from the stresses under strains of about 1% with the atoms relaxed, at 0 K", "program": "dft", "known_error": "In our tests of r²SCAN on semiconductors and insulators without moments, the bulk modulus was typically 6% from the measured one (167 crystals), and the shear modulus 4%, mostly too high (57)."}, "notes": ["The constants are the independent ones, in Voigt's notation, with x along a and y in the plane of a and b.", "The first three moduli are a polycrystal's, as Hill's means of Reuss's and Voigt's bounds, and they give the sound speeds and the Debye temperature. The hydrostatic bulk modulus is a single crystal's, in the limit of zero pressure. The minimum conductivity is Cahill's estimate of what vibrations alone would carry in the same solid fully disordered, at high temperature, and isn't the crystal's.", "An elastically stable crystal can still have unstable vibrations.", "The values leave out spin–orbit coupling.", "The remaining notes are on the crystal's structure and ground state.", "The gap in r²SCAN is typically 20 to 30% too narrow, by our tests."], "caution": "Some of these results are doubtful; see the notes after them.", "structure": {"cell": {"a": 4.71, "b": 4.955, "c": 8.784, "alpha": 75.89, "beta": 88.63, "gamma": 60.55}, "sites": [["Ir", "1a", 0, 0, 0], ["Ir", "1a", 0.4747, 0.1172, 0.4865], ["Cd", "1a", 0.1528, 0.7753, 0.473], ["Cd", "1a", 0.3509, 0.3168, 0.1384], ["Cd", "1a", 0.5223, -0.0289, 0.8229], ["H", "1a", 0.0359, 0.2727, 0.8598], ["H", "1a", -0.013, 0.1935, 0.1326], ["H", "1a", 0.1352, 0.227, 0.3766], ["H", "1a", 0.1967, 0.3259, 0.594], ["H", "1a", 0.3937, 0.7603, 0.0652], ["H", "1a", 0.5137, 0.4083, 0.3671], ["H", "1a", 0.5273, 0.7763, 0.6124], ["H", "1a", 0.6145, 0.2887, 0.9332], ["H", "1a", 0.693, 0.8774, 0.3754], ["H", "1a", 0.7706, 0.0929, 0.5956], ["H", "1a", 0.8911, 0.787, 0.1381], ["H", "1a", 1.0322, 0.7889, 0.8725]], "relaxed_in": "r²SCAN", "starting_structure": "a guess, made by putting other elements into another crystal's structure, and relaxing or resizing it with learned potentials"}, "values": {"bulk_modulus_GPa": 36.1, "shear_modulus_GPa": 15.1, "young_modulus_GPa": 39.9, "poisson_ratio": 0.32, "elastically_stable": true, "elastic_constants_GPa": {"C11": 99.3, "C12": 35.1, "C13": 23.6, "C22": 68.4, "C23": 5.2, "C33": 77.4, "C44": 7.4, "C55": 11.7, "C66": 15.4, "C14": 9.1, "C15": 5.3, "C16": 0.0, "C24": 4.6, "C25": -4.5, "C26": -1.4, "C34": 9.1, "C35": -3.2, "C36": -3.8, "C45": -1.9, "C46": -2.7, "C56": 2.0}, "density_g_per_cm3": 7.08, "hydrostatic_bulk_modulus_GPa": 30.8, "bulk_modulus_bounds_GPa": [30.8, 41.4], "shear_modulus_bounds_GPa": [11.3, 19.0], "universal_anisotropy_index": 3.7, "bulk_over_shear_modulus": 2.38, "young_moduli_along_x_y_z_GPa": [64.3, 51.9, 63.4], "linear_compressibilities_along_x_y_z_per_TPa": [4.75, 13.3, 14.3], "longitudinal_sound_speed_km_per_s": 2.82, "transverse_sound_speed_km_per_s": 1.46, "mean_sound_speed_km_per_s": 1.64, "debye_temperature_K": 225, "minimum_lattice_thermal_conductivity_W_per_m_K": 0.68}, "ground_state": {"method": "r²SCAN", "program": "dft", "energy_above_hull_meV_per_atom": 0, "magnetic_order": "none"}, "notes_on_the_results": {"notes": ["The crystal is so anisotropic that its polycrystal's shear modulus, and what follows from that, is only a rough guide."]}, "run_times": {"this_property": ["r²SCAN relaxation in a fixed cell for the elastic constants, 13 runs (17 atoms, 108 k-points): from 21 s (6 steps) to 39 s (5 steps) on 16 vCPUs (Intel Xeon), summing to 6.2 min."]}}